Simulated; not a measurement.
{"material": "R3m RbIO₃(11-20) on C2/m HgCdO₂(100)", "family": "junctions of semiconductors and insulators", "design": {"substrate": "HgCdO2", "film": "RbIO3", "fit": 1}, "method": "One abrupt interface between two stoichiometric slabs in vacuum, at 0 K, with the film strained to the substrate. Indices are on the axes of each space group's standard setting. Each crystal was relaxed beforehand in r²SCAN+rVV10 in VASP. The learned potential PET-MAD ranked its faces and endings, and with D3 chose the arrangement, and but for magnetic metals and some other magnets set the film's thinning and inner displacements and each slab's far face, which DFT holds as they are. r²SCAN+rVV10 in our DFT code (PAW, 480 eV, dipole correction) relaxed up to 6 Å on each side of the interface, and the same atoms of each slab alone, for up to three pairs of endings. The values are those of the pair with the highest work of separation less the cost of its two cuts, which is the potential's less what the bare slabs gain in DFT. Band edges are those of the unstrained bulk crystals in HSE06, plus any spin–orbit shift from r²SCAN in VASP, lined up by the atoms' potentials in each slab's middle, and followed to the interface along any field there.", "check_against_measurements": {"summary": "The valence offsets were compared with published measurements on 103 pairs, whatever face was measured, and the conduction offsets on 40, many of them derived from measured gaps. They were 0.91 and 0.93 eV off (root mean square). Half of the valence offsets were within 0.38 eV, but 19 missed by over 1 eV, and the worst by 3.9 eV. Sorted afterwards, those with a face that is said to be made neutral by a partly filled plane, or with a warning of a field, did no better than predicting no change, and those with a gap of over 6 eV were about 1.2 eV off. The work and the dipole are unchecked. About a fifth of the library was added after this comparison: most of its magnets, ordered alloys and semimetals, every crystal of over 24 atoms, and those with Pr, Nd or a noble gas.", "properties": {"valence offset": {"bar": "missed, with a mean error in a change of 0.92 eV, against a bar of 0.35 and 1.76 for predicting no change", "least_change_taken_as_resolved": "0.95 eV"}, "conduction offset": {"bar": "missed, with a mean error in a change of 0.70 eV, against a bar of 0.35 and 1.42 for predicting no change", "least_change_taken_as_resolved": "0.95 eV"}}}, "known_limit": "Our DFT code often warns that a k-mesh, which is shifted off Γ, lacks the crystal's symmetry. For 107 bulk crystals with that warning, the HSE06 gaps were within 0.1 eV of VASP's. Its effect on the slabs is untested.", "warnings": ["Nothing tests how far the two crystals would react in time, or whether this interface could be grown. Other faces, endings or oxygen contents can give very different values."], "substrate": {"formula": "HgCdO2", "space_group": "C2/m", "lattice_lengths_A": [6.019, 3.463, 6.466], "face": "(100)", "cells_in_the_ending": 1, "outer_planes_before_relaxing": "O, HgCd at 0.7 Å, O at 1.4 Å, O at 2.9 Å", "on_the_relaxed_bare_face": "each element's outermost atom lies at a depth of 0.0 Å for O, 0.5 Å for Hg and 0.6 Å for Cd", "hse06_gap_eV": 1.85, "r2scan_rvv10_gap_without_spin_orbit_coupling_eV": 0.79, "spin_orbit_coupling_included": true, "bare_ionisation_energy_eV": 6.46, "bare_electron_affinity_eV": 4.61}, "film": {"formula": "RbIO3", "space_group": "R3m", "lattice_lengths_A": [6.315, 6.315, 7.751], "face": "(11-20)", "cells_in_the_ending": 1, "outer_planes_before_relaxing": "O, RbIO at 1.4 Å, O at 2.8 Å", "on_the_relaxed_bare_face": "each element's outermost atom lies at a depth of 0.0 Å for O, 1.0 Å for I and 1.1 Å for Rb", "note": "The lattice lengths are the unstrained crystal's, and the bare levels the strained film's.", "hse06_gap_eV": 3.59, "r2scan_rvv10_gap_without_spin_orbit_coupling_eV": 3.05, "spin_orbit_coupling_included": true, "bare_ionisation_energy_eV": 6.54, "bare_electron_affinity_eV": 2.95}, "fit": "3 cells of RbIO₃(11-20) on 4 of HgCdO₂(100), with [1-102] along [001], in 89.6 Å² and 218 atoms; the film is strained by +3.4% and +2.2% in the plane and −1.6% along its normal", "values": {"valence_offset_eV": -0.82, "conduction_offset_eV": 0.92, "work_of_separation_J_per_m2": 0.6, "shortest_distance_across_A": 2.4, "interface_dipole_eV": -0.74, "alignment": "straddling (type I), with the lower conduction edge in HgCdO₂ and the higher valence edge in HgCdO₂"}, "standard_errors": {}, "definitions": {"valence_offset_eV": "The film's valence edge less the substrate's.", "conduction_offset_eV": "The film's conduction edge less the substrate's.", "work_of_separation_J_per_m2": "The energy to part the interface into two relaxed slabs, with the film still strained.", "shortest_distance_across_A": "The shortest distance between an atom of the substrate and one of the film.", "interface_dipole_eV": "How far joining raises the film's levels against the substrate's, from where a common vacuum level puts them."}, "search": ["the learned potential PET-MAD, with D3's dispersion, relaxed 32 placings, and has a work of separation of 0.60 J/m² for this one", "HgCdO₂ ends, before relaxing and in one cell of its face, in O, HgCd at 0.7 Å, O at 1.4 Å, O at 2.9 Å", "RbIO₃ ends, before relaxing and in one cell of its face, in O, RbIO at 1.4 Å, O at 2.8 Å"], "other_endings": [], "bonding": "shortest distance across 2.40 Å (O–Cd, the film's atom first); contacts within 1.17 times their covalent radii and 0.7 Å of both atoms' shortest: O–Cd 3.3 per nm² at 2.40–2.43 Å, Rb–Hg 3.3 per nm² at 3.53–3.67 Å", "structure": {"cell_A": [[0.0, 6.466, 0.0], [-13.853, 0.0, 0.0], [0.0, 0.0, 53.76]], "symbols": "O Hg Cd O O Hg Cd O O Hg Cd O O Hg Cd O O Hg Cd O O Hg Cd O O Hg Cd O O Hg Cd O O Hg Cd O O Hg Cd O O Hg Cd O O Hg Cd O O Hg Cd O O Hg Cd O O Hg Cd O O Hg Cd O O Hg Cd O O Hg Cd O O Hg Cd O O Hg Cd O O Hg Cd O O Hg Cd O O Hg Cd O O Hg Cd O O Hg Cd O O Hg Cd O O Hg Cd O O Hg Cd O O Hg Cd O O Hg Cd O O Hg Cd O O Hg Cd O O Rb I O O O Rb I O O O Rb I O O O Rb I O O O Rb I O O O Rb I O O O Rb I O O O Rb I O O O Rb I O O O Rb I O O O Rb I O O O Rb I O O O Rb I O O O Rb I O O O Rb I O O O Rb I O O O Rb I O O O Rb I O O", "substrate_atoms": 128, "positions_from_the_learned_potential_A": [[-8.66, 3.6, 6.52], [-8.66, 5.49, 7.04], [-10.39, 2.37, 7.15], [-8.66, 0.92, 7.59], [-10.39, 2.71, 9.39], [-10.39, 4.57, 10.01], [-8.66, 1.33, 9.93], [-10.39, 6.44, 10.6], [-8.66, 1.89, 12.17], [-8.66, 3.76, 12.85], [-10.39, 0.53, 12.85], [-8.66, 5.63, 13.54], [-10.39, 1.14, 15.08], [-10.39, 3.01, 15.77], [-8.66, 6.24, 15.77], [-10.39, 4.88, 16.45], [-8.66, 0.39, 18.0], [-8.66, 2.26, 18.68], [-10.39, 5.49, 18.68], [-8.66, 4.12, 19.37], [-10.39, 6.1, 20.91], [-10.39, 1.5, 21.6], [-8.66, 4.74, 21.6], [-10.39, 3.37, 22.28], [-8.63, 5.32, 23.83], [-8.64, 0.71, 24.47], [-10.38, 3.97, 24.49], [-8.66, 2.57, 25.11], [-10.37, 4.56, 26.73], [-10.41, 6.45, 27.29], [-8.67, 3.1, 27.34], [-10.44, 1.82, 27.97], [-5.19, 3.6, 6.52], [-5.19, 5.49, 7.04], [-6.93, 2.37, 7.15], [-5.2, 0.92, 7.59], [-6.93, 2.71, 9.39], [-6.93, 4.57, 10.01], [-5.2, 1.33, 9.93], [-6.93, 6.44, 10.6], [-5.19, 1.89, 12.17], [-5.19, 3.76, 12.85], [-6.93, 0.53, 12.85], [-5.19, 5.63, 13.54], [-6.93, 1.14, 15.08], [-6.93, 3.01, 15.77], [-5.19, 6.24, 15.77], [-6.93, 4.88, 16.45], [-5.19, 0.39, 18.0], [-5.19, 2.26, 18.68], [-6.93, 5.49, 18.68], [-5.19, 4.12, 19.37], [-6.93, 6.1, 20.91], [-6.93, 1.5, 21.6], [-5.19, 4.74, 21.6], [-6.93, 3.37, 22.28], [-5.19, 5.29, 23.82], [-5.19, 0.66, 24.51], [-6.9, 3.91, 24.51], [-5.18, 2.5, 25.21], [-6.86, 4.43, 26.74], [-6.95, 6.3, 27.39], [-5.21, 2.99, 27.47], [-7.0, 1.67, 28.1], [-1.73, 3.6, 6.52], [-1.73, 5.49, 7.04], [-3.46, 2.37, 7.15], [-1.73, 0.92, 7.59], [-3.46, 2.71, 9.39], [-3.46, 4.57, 10.01], [-1.73, 1.33, 9.93], [-3.46, 6.44, 10.6], [-1.73, 1.89, 12.17], [-1.73, 3.76, 12.85], [-3.46, 0.53, 12.85], [-1.73, 5.63, 13.54], [-3.46, 1.14, 15.08], [-3.46, 3.01, 15.77], [-1.73, 6.24, 15.77], [-3.46, 4.88, 16.45], [-1.73, 0.39, 18.0], [-1.73, 2.26, 18.68], [-3.46, 5.49, 18.68], [-1.73, 4.12, 19.37], [-3.46, 6.1, 20.91], [-3.46, 1.5, 21.6], [-1.73, 4.74, 21.6], [-3.46, 3.37, 22.28], [-1.76, 5.33, 23.82], [-1.74, 0.71, 24.49], [-3.48, 3.92, 24.52], [-1.72, 2.56, 25.16], [-3.54, 4.47, 26.73], [-3.44, 6.32, 27.44], [-1.69, 3.13, 27.37], [-3.36, 1.71, 28.15], [-12.12, 3.6, 6.52], [-12.12, 5.49, 7.04], [-0.0, 2.37, 7.15], [-12.12, 0.92, 7.59], [-13.85, 2.71, 9.39], [-13.85, 4.57, 10.01], [-12.12, 1.33, 9.93], [-0.0, 6.44, 10.6], [-12.12, 1.89, 12.17], [-12.12, 3.76, 12.85], [0.0, 0.53, 12.85], [-12.12, 5.63, 13.54], [0.0, 1.14, 15.08], [0.0, 3.01, 15.77], [-12.12, 6.24, 15.77], [0.0, 4.88, 16.45], [-12.12, 0.39, 18.0], [-12.12, 2.26, 18.68], [0.0, 5.49, 18.68], [-12.12, 4.12, 19.37], [0.0, 6.1, 20.91], [0.0, 1.5, 21.6], [-12.12, 4.74, 21.6], [0.0, 3.37, 22.28], [-12.12, 5.36, 23.82], [-12.13, 0.75, 24.46], [-0.02, 3.99, 24.48], [-12.14, 2.61, 25.1], [-0.04, 4.59, 26.7], [-13.82, 6.45, 27.38], [-12.13, 3.19, 27.31], [-13.79, 1.81, 28.13], [-7.84, 1.28, 47.24], [-5.5, 2.78, 46.14], [-7.89, 6.23, 46.24], [-9.68, 5.85, 46.19], [-7.64, 0.5, 44.59], [-7.69, 3.86, 44.54], [-5.45, 5.85, 43.07], [-7.83, 2.74, 43.09], [-9.65, 2.53, 43.08], [-7.64, 3.93, 41.71], [-7.64, 0.69, 41.36], [-5.48, 2.71, 39.98], [-7.88, 6.01, 39.98], [-9.73, 5.9, 39.98], [-7.64, 0.7, 38.6], [-7.64, 3.93, 38.25], [-5.48, 5.94, 36.87], [-7.88, 2.78, 36.87], [-9.73, 2.66, 36.87], [-7.64, 3.93, 35.5], [-7.64, 0.69, 35.15], [-5.43, 2.67, 33.81], [-7.79, 5.98, 33.75], [-9.62, 5.83, 33.68], [-7.51, 0.66, 32.34], [-7.47, 3.86, 32.09], [-5.49, 5.93, 30.73], [-7.88, 2.82, 30.63], [-9.61, 2.4, 30.97], [-8.12, 4.18, 29.43], [-12.46, 1.28, 47.24], [-10.12, 2.78, 46.14], [-12.51, 6.23, 46.24], [-0.45, 5.85, 46.19], [-12.26, 0.5, 44.59], [-12.3, 3.86, 44.54], [-10.06, 5.85, 43.07], [-12.45, 2.74, 43.09], [-0.42, 2.53, 43.08], [-12.26, 3.93, 41.71], [-12.26, 0.69, 41.36], [-10.1, 2.71, 39.98], [-12.5, 6.01, 39.98], [-0.5, 5.9, 39.98], [-12.26, 0.7, 38.6], [-12.26, 3.93, 38.25], [-10.1, 5.94, 36.87], [-12.5, 2.78, 36.87], [-0.5, 2.66, 36.87], [-12.26, 3.93, 35.5], [-12.26, 0.69, 35.15], [-10.08, 2.63, 33.81], [-12.45, 5.97, 33.77], [-0.42, 5.75, 33.78], [-12.31, 0.63, 32.33], [-12.12, 3.79, 32.12], [-10.14, 5.93, 30.76], [-12.59, 2.84, 30.63], [-0.52, 2.67, 31.01], [-12.52, 4.25, 29.45], [-3.22, 1.28, 47.24], [-0.88, 2.78, 46.14], [-3.27, 6.23, 46.24], [-5.06, 5.85, 46.19], [-3.02, 0.5, 44.59], [-3.07, 3.86, 44.54], [-0.83, 5.85, 43.07], [-3.21, 2.74, 43.09], [-5.03, 2.53, 43.08], [-3.03, 3.93, 41.71], [-3.03, 0.69, 41.36], [-0.86, 2.71, 39.98], [-3.27, 6.01, 39.98], [-5.12, 5.9, 39.98], [-3.03, 0.7, 38.6], [-3.03, 3.93, 38.25], [-0.86, 5.94, 36.87], [-3.27, 2.78, 36.87], [-5.12, 2.66, 36.87], [-3.03, 3.93, 35.5], [-3.03, 0.69, 35.15], [-0.91, 2.68, 33.82], [-3.25, 5.98, 33.76], [-5.06, 5.73, 33.85], [-3.19, 0.68, 32.34], [-3.27, 3.9, 31.96], [-0.85, 6.07, 30.81], [-3.21, 2.95, 30.39], [-4.98, 3.21, 29.92], [-2.44, 4.24, 29.34]], "relaxed_positions_A": [[-8.66, 3.6, 6.52], [-8.66, 5.49, 7.04], [-10.39, 2.37, 7.15], [-8.66, 0.92, 7.59], [-10.39, 2.71, 9.39], [-10.39, 4.57, 10.01], [-8.66, 1.33, 9.93], [-10.39, 6.44, 10.6], [-8.66, 1.89, 12.17], [-8.66, 3.76, 12.85], [-10.39, 0.53, 12.85], [-8.66, 5.63, 13.54], [-10.39, 1.14, 15.08], [-10.39, 3.01, 15.77], [-8.66, 6.24, 15.77], [-10.39, 4.88, 16.45], [-8.66, 0.39, 18.0], [-8.66, 2.26, 18.68], [-10.39, 5.49, 18.68], [-8.66, 4.12, 19.37], [-10.39, 6.1, 20.91], [-10.39, 1.5, 21.6], [-8.66, 4.74, 21.6], [-10.39, 3.37, 22.28], [-8.63, 5.32, 23.83], [-8.65, 0.72, 24.46], [-10.38, 3.99, 24.49], [-8.66, 2.59, 25.11], [-10.37, 4.58, 26.72], [-10.41, 6.48, 27.29], [-8.67, 3.13, 27.33], [-10.43, 1.85, 27.98], [-5.19, 3.6, 6.52], [-5.19, 5.49, 7.04], [-6.93, 2.37, 7.15], [-5.2, 0.92, 7.59], [-6.93, 2.71, 9.39], [-6.93, 4.57, 10.01], [-5.2, 1.33, 9.93], [-6.93, 6.44, 10.6], [-5.19, 1.89, 12.17], [-5.19, 3.76, 12.85], [-6.93, 0.53, 12.85], [-5.19, 5.63, 13.54], [-6.93, 1.14, 15.08], [-6.93, 3.01, 15.77], [-5.19, 6.24, 15.77], [-6.93, 4.88, 16.45], [-5.19, 0.39, 18.0], [-5.19, 2.26, 18.68], [-6.93, 5.49, 18.68], [-5.19, 4.12, 19.37], [-6.93, 6.1, 20.91], [-6.93, 1.5, 21.6], [-5.19, 4.74, 21.6], [-6.93, 3.37, 22.28], [-5.19, 5.3, 23.82], [-5.19, 0.67, 24.51], [-6.9, 3.93, 24.51], [-5.18, 2.52, 25.21], [-6.86, 4.45, 26.74], [-6.96, 6.32, 27.39], [-5.21, 3.01, 27.45], [-7.0, 1.7, 28.11], [-1.73, 3.6, 6.52], [-1.73, 5.49, 7.04], [-3.46, 2.37, 7.15], [-1.73, 0.92, 7.59], [-3.46, 2.71, 9.39], [-3.46, 4.57, 10.01], [-1.73, 1.33, 9.93], [-3.46, 6.44, 10.6], [-1.73, 1.89, 12.17], [-1.73, 3.76, 12.85], [-3.46, 0.53, 12.85], [-1.73, 5.63, 13.54], [-3.46, 1.14, 15.08], [-3.46, 3.01, 15.77], [-1.73, 6.24, 15.77], [-3.46, 4.88, 16.45], [-1.73, 0.39, 18.0], [-1.73, 2.26, 18.68], [-3.46, 5.49, 18.68], [-1.73, 4.12, 19.37], [-3.46, 6.1, 20.91], [-3.46, 1.5, 21.6], [-1.73, 4.74, 21.6], [-3.46, 3.37, 22.28], [-1.76, 5.34, 23.82], [-1.74, 0.73, 24.5], [-3.48, 3.93, 24.52], [-1.72, 2.58, 25.17], [-3.54, 4.49, 26.73], [-3.43, 6.33, 27.45], [-1.68, 3.16, 27.37], [-3.36, 1.74, 28.14], [-12.12, 3.6, 6.52], [-12.12, 5.49, 7.04], [-0.0, 2.37, 7.15], [-12.12, 0.92, 7.59], [-13.85, 2.71, 9.39], [-13.85, 4.57, 10.01], [-12.12, 1.33, 9.93], [-0.0, 6.44, 10.6], [-12.12, 1.89, 12.17], [-12.12, 3.76, 12.85], [0.0, 0.53, 12.85], [-12.12, 5.63, 13.54], [0.0, 1.14, 15.08], [0.0, 3.01, 15.77], [-12.12, 6.24, 15.77], [0.0, 4.88, 16.45], [-12.12, 0.39, 18.0], [-12.12, 2.26, 18.68], [0.0, 5.49, 18.68], [-12.12, 4.12, 19.37], [0.0, 6.1, 20.91], [0.0, 1.5, 21.6], [-12.12, 4.74, 21.6], [0.0, 3.37, 22.28], [-12.12, 5.36, 23.81], [-12.13, 0.77, 24.45], [-0.02, 4.0, 24.48], [-12.14, 2.63, 25.1], [-0.04, 4.61, 26.7], [-13.81, 6.47, 27.38], [-12.12, 3.21, 27.31], [-13.78, 1.84, 28.14], [-7.84, 1.25, 47.24], [-5.5, 2.75, 46.13], [-7.89, 6.2, 46.24], [-9.69, 5.82, 46.18], [-7.64, 0.47, 44.58], [-7.69, 3.82, 44.53], [-5.45, 5.82, 43.06], [-7.83, 2.7, 43.09], [-9.66, 2.5, 43.07], [-7.65, 3.9, 41.7], [-7.65, 0.66, 41.35], [-5.49, 2.67, 39.97], [-7.89, 5.98, 39.97], [-9.74, 5.86, 39.97], [-7.65, 0.66, 38.59], [-7.65, 3.9, 38.25], [-5.49, 5.91, 36.87], [-7.89, 2.74, 36.87], [-9.74, 2.63, 36.87], [-7.65, 3.9, 35.49], [-7.65, 0.66, 35.14], [-5.44, 2.66, 33.79], [-7.79, 5.96, 33.75], [-9.61, 5.8, 33.69], [-7.54, 0.64, 32.35], [-7.47, 3.86, 32.06], [-5.5, 5.94, 30.74], [-7.89, 2.83, 30.61], [-9.61, 2.45, 30.96], [-8.12, 4.2, 29.43], [-12.46, 1.25, 47.24], [-10.12, 2.75, 46.13], [-12.51, 6.2, 46.24], [-0.45, 5.82, 46.18], [-12.26, 0.47, 44.58], [-12.31, 3.82, 44.53], [-10.07, 5.82, 43.06], [-12.45, 2.7, 43.09], [-0.42, 2.5, 43.07], [-12.27, 3.9, 41.7], [-12.27, 0.66, 41.35], [-10.1, 2.67, 39.97], [-12.5, 5.98, 39.97], [-0.5, 5.86, 39.97], [-12.27, 0.66, 38.59], [-12.27, 3.9, 38.25], [-10.1, 5.91, 36.87], [-12.5, 2.74, 36.87], [-0.5, 2.63, 36.87], [-12.27, 3.9, 35.49], [-12.27, 0.66, 35.14], [-10.08, 2.62, 33.79], [-12.44, 5.96, 33.76], [-0.4, 5.74, 33.77], [-12.31, 0.62, 32.34], [-12.14, 3.8, 32.1], [-10.14, 5.93, 30.76], [-12.6, 2.86, 30.62], [-0.51, 2.69, 30.99], [-12.52, 4.26, 29.46], [-3.22, 1.25, 47.24], [-0.89, 2.75, 46.13], [-3.28, 6.2, 46.24], [-5.07, 5.82, 46.18], [-3.02, 0.47, 44.58], [-3.07, 3.82, 44.53], [-0.83, 5.82, 43.06], [-3.22, 2.7, 43.09], [-5.04, 2.5, 43.07], [-3.03, 3.9, 41.7], [-3.03, 0.66, 41.35], [-0.87, 2.67, 39.97], [-3.27, 5.98, 39.97], [-5.12, 5.86, 39.97], [-3.03, 0.66, 38.59], [-3.03, 3.9, 38.25], [-0.87, 5.91, 36.87], [-3.27, 2.74, 36.87], [-5.12, 2.63, 36.87], [-3.03, 3.9, 35.49], [-3.03, 0.66, 35.14], [-0.91, 2.67, 33.81], [-3.24, 5.97, 33.75], [-5.04, 5.73, 33.83], [-3.18, 0.67, 32.35], [-3.27, 3.9, 31.96], [-0.84, 6.08, 30.8], [-3.22, 2.97, 30.39], [-4.98, 3.22, 29.93], [-2.46, 4.26, 29.36]], "largest_force_eV_per_A": 0.055}, "run_times": ["structure search with the learned potential PET-MAD and D3 (218 atoms): 311 s on 16 vCPUs (Intel Xeon).", "r²SCAN+rVV10 potentials and edges of a bulk crystal in our DFT code, 2 runs (4 to 5 atoms): 4 to 5 s each on 16 vCPUs (AMD EPYC).", "HSE06 band edges of a bulk crystal in our DFT code, 2 runs (4 to 5 atoms): 6 to 7 s each on 16 vCPUs (AMD EPYC).", "r²SCAN+rVV10 relaxation of a slab in our DFT code, 3 runs (90 to 218 atoms): 258 to 1,952 s each on 16 vCPUs (AMD EPYC, Intel Xeon).", "r²SCAN+rVV10 single point of a slab in our DFT code, 3 runs (90 to 218 atoms): 72 to 405 s each on 16 vCPUs (Intel Xeon)."]}